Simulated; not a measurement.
{"reaction": "RhF6 + CH3CH2OH → Rh(CH3CH2O)F5 + HF", "what": "Protolysis in the gas: the CH3CH2O of CH3CH2OH takes the place of F on Rh, and that leaves with its H.", "about": "One reaction of two uncharged molecules in the gas. The first is a precursor for atomic layer or chemical vapour deposition, a fragment of one or the product of its earlier exchanges, and the other a co-reactant, etchant, by-product or radical that it may meet. Such reactions run where doses overlap, and are only analogues of those on a surface. The reaction was listed by rule, so the same pair may react faster in another way, and its molecules may never have been made. Each is taken as a monomer, though some, such as BH3 and many of Al's, dimerise. Formulas show which atoms are joined, and no multiple bonds.", "method": {"program": "PySCF 2.15.1, in Gaussian basis sets with density fitting. Elements beyond Kr have scalar-relativistic core potentials, and lighter ones no relativity.", "search": "The learned potential OrbMol-v2 searched each molecule's shapes, conformers and spins. It sought the path from random guesses with the bonds half made, and by drawing the free molecules together, and followed each saddle down on both sides. Isomers of one complex are taken to interconvert freely.", "structures": "The lowest few forms of each molecule and the lowest path's saddles were relaxed in ωB97X-D3(BJ), in def2-TZVP with def2-SVP on C and H. So were that path's intermediates, and the reactants' complex and the deepest one where the potential binds them by over 34 kJ/mol, in one whole spin. That functional also gave the harmonic vibrations (by finite differences), the dipoles, the Mayer bond orders and the Hirshfeld charges, whose free atoms are spherical, spin-restricted Hartree–Fock ones.", "energies": "Single points on those structures in def2-TZVPD, with no counterpoise correction. ωB97M-V is the main method, and each molecule has the spin that is lowest in it. Open shells are unrestricted, and so is a singlet saddle, pair's complex or molecule with a partly filled d shell, where ωB97X-D3(BJ) finds that lower. Those states were tested for stability only in that functional, from which the others start. The d⁰ molecules of Cr, Ru and Os were tested too, unless a doubt says otherwise, but are taken as open shells only where all four functionals prefer that by 8 kJ/mol or more, since exact exchange favours it. Other singlet molecules are restricted and untested. r²SCAN has no exact exchange, and usually puts barriers too low. Spin–orbit coupling is left out, but for the levels of free O, OH and halogen atoms, which are from separate first-order PBE0 runs in our DFT code.", "thermal_terms": "Ideal gases at 1 bar, of rigid rotors with unscaled harmonic vibrations, each in one conformer. The entropy of modes under about 100 cm⁻¹ is damped by Grimme's formula. All the methods share these terms.", "rates": "Transition-state theory from the free reactants over each saddle, with Eckart's tunnelling. That is in series with their meeting, as hard spheres 5 Å across, and with the products' parting, by detailed balance with such a meeting (or for a single product, with its falling apart at kT/h). They're forward rates, in the limit of high pressure, with any complex in a steady state. An error of 10 kJ/mol changes one eightfold at 300 °C. The shared entropies' error can be tenfold too, and isn't in the spread."}, "known_errors": ["Against measurements on small molecules, ωB97M-V missed three of our five marks. Its reaction enthalpies are off by 7 kJ/mol on average (8%) in 27 cases with no transition metal, which passed, and by 20 (24%) in 14 with one, which missed. Its 16 rates of abstraction are off threefold on average, which passed. Its 12 other rates are off twentyfold, and their changes between like cases by 106%, which missed. The worst are its only two of transition metals: Ti(NMe2)4 with NH3 is ten million times too slow, for no known reason, and Fe(CO)4 with H2, which changes spin, 20,000 times too fast. Its 20 activation energies are off by 7 kJ/mol (42%), which missed. In that order CCSD(T), which lacks that Ti case, is off by 6%, 16%, elevenfold, eightfold and 21%. Four more cases have no calculated rate. Nearly all the rates are of silanes and germanes, and none is of Mo, W, Ru, Rh or Ir, nor of an exchange between centres, a silylation, an addition to an oxo or a transfer of O.", "In 47 random cases with a rate, most of them small, a separate search from other random starts gave one over ten times higher in 1 (2%), by 300,000 times, and over ten times lower in 2.", "DFT refines only the potential's lowest saddle for a stage, unless that fails. "], "molecules": {"RhF6": {"spin": "quartet", "reacting_bonds": ["Rh–F 1.81 Å, order 0.90"], "charges_e": ["Rh +1.05"], "dipole_D": 0.0, "symmetry_number": 24}, "CH3CH2OH": {"spin": "singlet", "reacting_bonds": ["H–O 0.96 Å, order 0.98"], "dipole_D": 1.66, "symmetry_number": 1}, "Rh(CH3CH2O)F5": {"spin": "doublet", "other_spins_over_it_kJ_mol": {"quartet": {"ωB97M-V": 0.7, "PW6B95-D3(BJ)": -2.2, "PBE0-D3(BJ)": -3.9, "r²SCAN-D4": -19.9}}, "reacting_bonds": ["Rh–O 2.03 Å, order 0.52"], "charges_e": ["Rh +0.88"], "dipole_D": 7.09, "symmetry_number": 1}, "HF": {"spin": "singlet", "reacting_bonds": ["H–F 0.93 Å, order 0.97"], "dipole_D": 1.9, "symmetry_number": 1}}, "reaction_enthalpy_at_298_K_kJ_mol": {"ωB97M-V": -151.7, "PW6B95-D3(BJ)": -136.3, "PBE0-D3(BJ)": -122.4, "r²SCAN-D4": -74.0, "range": "77.7 kJ/mol, 64% of their mean size", "signs": "agree"}, "of_which_zero_point_kJ_mol": -15.5, "reaction_entropy_at_298_K_J_mol_K": 1.5, "ωB97M-V_reaction_free_energy_at_1_bar_kJ_mol": {"100 °C": -151.8, "200 °C": -151.7, "300 °C": -151.8, "400 °C": -152.0}, "paths": [{"whole_spin": "doublet", "tries": 240, "path": "The lowest that one search found. A lower one may exist.", "another_search": "Those tries were in two searches, of which the other gave a path that DFT didn't confirm whole.", "stages": [{"imaginary_mode_cm-1": "166i", "enthalpy_over_the_free_reactants_at_298_K_kJ_mol": {"ωB97M-V": -105.6, "PW6B95-D3(BJ)": -90.7, "PBE0-D3(BJ)": -73.8, "r²SCAN-D4": -44.6, "range": "61.0 kJ/mol, 78% of their mean size", "signs": "agree"}, "of_which_zero_point_kJ_mol": -4.3, "entropy_at_298_K_J_mol_K": -147.0, "parting": ["Rh–F 1.86 Å, order 0.74", "H–O 1.00 Å, order 0.85"], "forming": ["Rh–O 3.24 Å, order 0.00", "H–F 1.88 Å, order 0.06"], "other_bonds_between_the_two": ["F–O 2.19 Å, order 0.20"], "charge_on_the_first_reactants_atoms_e": -0.58, "spin_on_them": 1.84, "structure_Å": "Rh 0.00 0.00 0.00; F 0.38 0.29 -1.84; F -0.27 -0.15 1.81; F 0.79 1.66 0.21; F -1.67 0.73 -0.17; F -0.58 -1.67 -0.36; F 1.80 -0.69 0.17; C 4.39 -1.08 -1.77; H 4.64 -1.67 -2.67; H 4.07 -1.77 -0.98; H 5.29 -0.54 -1.44; C 3.26 -0.13 -2.10; H 3.54 0.60 -2.90; H 2.32 -0.60 -2.43; O 2.99 0.72 -1.01; H 2.07 1.12 -1.05"}, {"imaginary_mode_cm-1": "182i", "enthalpy_over_the_free_reactants_at_298_K_kJ_mol": {"ωB97M-V": 2.4, "PW6B95-D3(BJ)": 24.0, "PBE0-D3(BJ)": 53.4, "r²SCAN-D4": 98.4, "range": "96.0 kJ/mol, 215% of their mean size", "signs": "agree"}, "of_which_zero_point_kJ_mol": -9.4, "entropy_at_298_K_J_mol_K": -125.8, "parting": ["Rh–F 2.20 Å, order 0.28", "H–O 2.11 Å, order 0.00"], "forming": ["Rh–O 2.34 Å, order 0.33", "H–F 0.94 Å, order 0.91"], "charge_on_the_first_reactants_atoms_e": -0.44, "spin_on_them": -0.03, "structure_Å": "Rh 0.00 0.00 0.00; F 0.50 0.70 -1.65; F -1.11 -0.10 1.51; F 0.85 1.40 0.84; F -1.46 1.02 -0.50; F -1.01 -1.69 -0.98; F 1.66 -0.80 -0.27; C 1.36 -0.79 3.16; H 2.12 -1.00 3.94; H 0.42 -0.51 3.65; H 1.71 0.05 2.55; C 1.18 -2.05 2.33; H 2.13 -2.29 1.79; H 0.91 -2.95 2.92; O 0.29 -1.95 1.27; H -0.93 -2.41 -0.38"}]}, {"whole_spin": "quartet", "tries": 240, "path": "The lowest found. A lower one may exist.", "stages": [{"imaginary_mode_cm-1": "130i", "enthalpy_over_the_free_reactants_at_298_K_kJ_mol": {"ωB97M-V": -66.1, "PW6B95-D3(BJ)": -47.5, "PBE0-D3(BJ)": -29.1, "r²SCAN-D4": 26.8, "range": "92.9 kJ/mol, 219% of their mean size", "signs": "differ"}, "of_which_zero_point_kJ_mol": -10.2, "entropy_at_298_K_J_mol_K": -118.1, "parting": ["Rh–F 2.68 Å, order 0.16", "H–O 1.78 Å, order 0.04"], "forming": ["Rh–O 2.78 Å, order 0.13", "H–F 0.94 Å, order 0.92"], "charge_on_the_first_reactants_atoms_e": -0.33, "spin_on_them": 2.0, "structure_Å": "Rh 0.00 0.00 0.00; F 1.17 1.25 -0.61; F 1.19 -0.43 1.35; F 1.40 -2.20 -0.62; F -1.03 -1.43 0.37; F -1.22 0.50 -1.32; F -0.84 1.11 1.14; C 1.31 -0.11 -4.86; H 1.02 0.64 -5.62; H 1.03 -1.11 -5.23; H 2.41 -0.07 -4.75; C 0.63 0.19 -3.54; H 0.83 1.21 -3.14; H -0.48 0.20 -3.61; O 0.89 -0.70 -2.53; H 1.48 -2.05 -1.54"}], "lowest_complexes_found": [{"what": "the reactants' complex", "enthalpy_over_the_free_reactants_at_298_K_kJ_mol": {"ωB97M-V": -166.9, "PW6B95-D3(BJ)": -143.9, "PBE0-D3(BJ)": -136.6, "r²SCAN-D4": -83.4, "range": "83.5 kJ/mol, 63% of their mean size", "signs": "agree"}, "entropy_at_298_K_J_mol_K": -125.6, "parting": ["Rh–F 2.02 Å, order 0.41", "H–O 1.23 Å, order 0.48"], "forming": ["Rh–O 3.71 Å, order 0.00", "H–F 1.13 Å, order 0.53"], "charge_on_the_first_reactants_atoms_e": -0.46, "spin_on_them": 2.0}]}], "rates": {"whole_spin": "quartet", "°C": [100, 200, 300, 400], "log10_rate_constant_cm3_per_molecule_and_s": {"ωB97M-V": [-9.4, -9.4, -9.4, -9.3], "PW6B95-D3(BJ)": [-9.4, -9.4, -9.4, -9.4], "PBE0-D3(BJ)": [-9.5, -9.7, -10.0, -10.3], "r²SCAN-D4": [-16.5, -15.6, -15.0, -14.6], "range": [7.1, 6.2, 5.6, 5.3]}, "ωB97M-V_log10_chance_per_collision": [0.0, 0.0, 0.0, 0.0], "ωB97M-V_limited_at_300_°C_by": "the reactants' meeting, so this is only a ceiling, and the need to line up can make the real rate far lower", "ωB97M-V_tunnelling_factor_at_the_highest_saddle": [1.0, 1.0, 1.0, 1.0]}, "doubts": ["Some of these results are doubtful; see the notes after them."], "notes_on_the_results": {"doubts": ["Rh(CH3CH2O)F5 mixes spins (⟨S²⟩ is 1.73 in ωB97M-V, for 0.75), so one determinant describes it poorly, and nothing was projected out.", "Rh(CH3CH2O)F5 is lower as a quartet in PW6B95-D3(BJ) (2 kJ/mol) and PBE0-D3(BJ) (4 kJ/mol) and r²SCAN-D4 (20 kJ/mol), but every method's values are for the doublet.", "In ωB97X-D3(BJ) Rh(CH3CH2O)F5 has a doublet form at least 347 kJ/mol lower, in which one C–H bond has parted and a new H–F bond has formed, so it may not last.", "The doublet saddle mixes spins (⟨S²⟩ is 1.75 in ωB97M-V, for 0.75), so one determinant describes it poorly, and nothing was projected out.", "The doublet saddle mixes spins (⟨S²⟩ is 0.97 in ωB97M-V, for 0.75), so one determinant describes it poorly, and nothing was projected out.", "The rate is the quartet path's, which the products in their lowest spins can reach only by a change of spin. That crossing wasn't calculated, and can make it far slower, unless they can first form in that spin at little cost.", "Its highest saddle lies below the free reactants in electronic energy, where transition-state theory overstates the rate. No barrier was sought on the way into the complex before it."]}, "run_times": ["search over shapes, conformers and spins, with the learned potential OrbMol-v2, 4 runs (2 to 14 atoms): 12 to 96 s each on 4 vCPUs (AMD EPYC, Intel Xeon).", "ωB97X-D3(BJ) relaxations and vibrations, and single points in four functionals, in PySCF (7 atoms): 8,030 s on 16 vCPUs (AMD EPYC).", "ωB97X-D3(BJ) relaxations and vibrations, and single points in four functionals, in PySCF, 2 runs (2 to 9 atoms): 10 to 112 s each on 4 vCPUs (AMD EPYC, Intel Xeon).", "ωB97X-D3(BJ) relaxations and vibrations, and single points in four functionals, in PySCF (14 atoms): 12,397 s on 8 vCPUs (AMD EPYC).", "search for a reaction's path, with the learned potential OrbMol-v2, 4 runs (16 atoms): 366 to 992 s each on 16 vCPUs (AMD EPYC, Intel Xeon).", "ωB97X-D3(BJ) saddle search and vibrations, and single points in four functionals, in PySCF, 4 runs (16 atoms): 2,947 to 14,055 s each on 16 vCPUs (AMD EPYC, Intel Xeon).", "ωB97X-D3(BJ) relaxation of a complex, its vibrations, and single points in four functionals, in PySCF (16 atoms): 4,080 s on 16 vCPUs (AMD EPYC)."]}